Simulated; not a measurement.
{"material": "I-42d CuBSe₂(101) on Pm-3m LaAlO₃(110)", "family": "junctions of semiconductors and insulators", "design": {"substrate": "LaAlO3 Pm-3m", "film": "CuBSe2", "fit": 1}, "method": "One abrupt interface between two stoichiometric slabs in vacuum, at 0 K, with the film strained to the substrate. Indices are on the axes of each space group's standard setting. Each crystal was relaxed beforehand in r²SCAN+rVV10 in VASP. The learned potential PET-MAD ranked its faces and endings, and with D3 chose the arrangement, and but for magnetic metals and some other magnets set the film's thinning and inner displacements and each slab's far face, which DFT holds as they are. r²SCAN+rVV10 in our DFT code (PAW, 480 eV, dipole correction) relaxed up to 6 Å on each side of the interface, and the same atoms of each slab alone, for up to three pairs of endings. The values are those of the pair with the highest work of separation less the cost of its two cuts, which is the potential's less what the bare slabs gain in DFT. Band edges are those of the unstrained bulk crystals in HSE06, plus any spin–orbit shift from r²SCAN in VASP, lined up by the atoms' potentials in each slab's middle, and followed to the interface along any field there.", "check_against_measurements": {"summary": "The valence offsets were compared with published measurements on 103 pairs, whatever face was measured, and the conduction offsets on 40, many of them derived from measured gaps. They were 0.91 and 0.93 eV off (root mean square). Half of the valence offsets were within 0.38 eV, but 19 missed by over 1 eV, and the worst by 3.9 eV. Sorted afterwards, those with a face that is said to be made neutral by a partly filled plane, or with a warning of a field, did no better than predicting no change, and those with a gap of over 6 eV were about 1.2 eV off. The work and the dipole are unchecked. About a fifth of the library was added after this comparison: most of its magnets, ordered alloys and semimetals, every crystal of over 24 atoms, and those with Pr, Nd or a noble gas.", "properties": {"valence offset": {"bar": "missed, with a mean error in a change of 0.92 eV, against a bar of 0.35 and 1.76 for predicting no change", "least_change_taken_as_resolved": "0.95 eV"}, "conduction offset": {"bar": "missed, with a mean error in a change of 0.70 eV, against a bar of 0.35 and 1.42 for predicting no change", "least_change_taken_as_resolved": "0.95 eV"}}}, "known_limit": "Our DFT code often warns that a k-mesh, which is shifted off Γ, lacks the crystal's symmetry. For 107 bulk crystals with that warning, the HSE06 gaps were within 0.1 eV of VASP's. Its effect on the slabs is untested.", "warnings": ["Nothing tests how far the two crystals would react in time, or whether this interface could be grown. Other faces, endings or oxygen contents can give very different values."], "caution": "Some of these results are doubtful; see the notes after them.", "substrate": {"formula": "LaAlO3", "space_group": "Pm-3m", "lattice_lengths_A": [3.775, 3.775, 3.775], "face": "(110)", "cells_in_the_ending": 1, "outer_planes_before_relaxing": "O, LaAlO at 1.3 Å, O₂ at 2.7 Å (the cut goes through a plane of O₂, and leaves it partly filled, with O)", "on_the_relaxed_bare_face": "each element's outermost atom lies at a depth of 0.0 Å for O, 0.9 Å for La and 1.1 Å for Al", "hse06_gap_eV": 4.87, "r2scan_rvv10_gap_without_spin_orbit_coupling_eV": 4.0, "spin_orbit_coupling_included": true, "bare_ionisation_energy_eV": 7.39, "bare_electron_affinity_eV": 2.52}, "film": {"formula": "CuBSe2", "space_group": "I-42d", "lattice_lengths_A": [5.273, 5.273, 9.643], "face": "(101)", "cells_in_the_ending": 1, "outer_planes_before_relaxing": "Se, B at 0.4 Å, Se at 0.9 Å, B at 1.5 Å", "on_the_relaxed_bare_face": "each element's outermost atom lies at a depth of 0.0 Å for Se, 0.9 Å for B and 2.4 Å for Cu", "note": "The lattice lengths are the unstrained crystal's, and the bare levels the strained film's.", "hse06_gap_eV": 2.34, "r2scan_rvv10_gap_without_spin_orbit_coupling_eV": 1.66, "spin_orbit_coupling_included": true, "bare_ionisation_energy_eV": 5.8, "bare_electron_affinity_eV": 3.46}, "fit": "2 cells of CuBSe₂(101) on 3 of LaAlO₃(110), with [010] along [1-10], in 60.5 Å² and 169 atoms; the film is strained by +3.0% and +1.2% in the plane and −1.4% along its normal", "values": {"valence_offset_eV": 2.53, "conduction_offset_eV": 0.0, "work_of_separation_J_per_m2": 0.82, "shortest_distance_across_A": 1.33, "interface_dipole_eV": 0.94, "alignment": "between types I and II, as the two conduction edges are nearly level"}, "standard_errors": {}, "definitions": {"valence_offset_eV": "The film's valence edge less the substrate's.", "conduction_offset_eV": "The film's conduction edge less the substrate's.", "work_of_separation_J_per_m2": "The energy to part the interface into two relaxed slabs, with the film still strained.", "shortest_distance_across_A": "The shortest distance between an atom of the substrate and one of the film.", "interface_dipole_eV": "How far joining raises the film's levels against the substrate's, from where a common vacuum level puts them."}, "search": ["the learned potential PET-MAD, with D3's dispersion, relaxed 32 placings of 2 pairs of endings, and has a work of separation of 0.93 J/m² for this one", "LaAlO₃ ends, before relaxing and in one cell of its face, in O, LaAlO at 1.3 Å, O₂ at 2.7 Å (the cut goes through a plane of O₂, and leaves it partly filled, with O)", "CuBSe₂ ends, before relaxing and in one cell of its face, in Se, B at 0.4 Å, Se at 0.9 Å, B at 1.5 Å"], "other_endings": ["in the same DFT with CuBSe₂ ending in Cu, Se at 0.6 Å, Cu at 1.2 Å, Se at 1.9 Å, which ranks 0.12 J/m² behind: valence offset +2.85 eV, conduction offset +0.33 eV, dipole +0.75 eV and work of separation 0.70 J/m², with a bare ionisation energy of 5.29 eV for CuBSe₂ and Cu–O nearest across (its joined cell's furthest atom, of Cu, moved 1.39 Å; less sure, for a rearranged joined cell)"], "bonding": "shortest distance across 1.33 Å (B–O, the film's atom first); contacts within 1.17 times their covalent radii and 0.7 Å of both atoms' shortest: B–O 1.7 per nm² at 1.33 Å, Se–La 5.0 per nm² at 3.12–3.45 Å", "structure": {"cell_A": [[0.0, 5.338, 0.0], [-11.325, 0.0, 0.0], [0.0, 0.0, 50.4]], "symbols": "O La Al O O O La Al O O O La Al O O O La Al O O O La Al O O O La Al O O O La Al O O O La Al O O O La Al O O O La Al O O O La Al O O O La Al O O O La Al O O O La Al O O O La Al O O O La Al O O O La Al O O O La Al O O O La Al O O O La Al O O O La Al O O Cu Se Cu Se B Se B Se Cu Se Cu Se B Se B Se Cu Se Cu Se B Se B Se Cu Se Cu Se B Se B Se Cu Se Cu Se B Se B Se Cu Se Cu Se B Se B Se Cu Se Cu Se B Se B Se Cu Se Cu Se B Se B Se", "substrate_atoms": 105, "positions_from_the_learned_potential_A": [[-5.66, 4.32, 6.85], [-7.55, 5.28, 7.81], [-5.66, 2.82, 7.92], [-7.55, 2.53, 7.75], [-5.66, 1.28, 9.06], [-5.66, 3.9, 9.37], [-7.55, 2.65, 10.56], [-5.66, 0.0, 10.53], [-7.55, 0.02, 10.53], [-5.66, 4.06, 11.94], [-5.66, 1.38, 11.82], [-7.55, 0.0, 13.21], [-5.66, 2.67, 13.21], [-7.55, 2.67, 13.21], [-5.66, 1.33, 14.54], [-5.66, 4.0, 14.54], [-7.55, 2.67, 15.88], [-5.66, 0.0, 15.88], [-7.55, 0.0, 15.88], [-5.66, 4.0, 17.21], [-5.66, 1.33, 17.21], [-7.55, 0.0, 18.54], [-5.66, 2.67, 18.54], [-7.55, 2.67, 18.54], [-5.68, 1.41, 19.96], [-5.67, 4.09, 19.77], [-7.56, 2.65, 21.18], [-5.63, 5.32, 21.22], [-7.55, 0.01, 21.22], [-5.72, 3.82, 22.28], [-5.67, 1.2, 22.78], [-7.48, 5.3, 23.84], [-5.65, 2.83, 23.76], [-7.56, 2.61, 23.91], [-5.7, 4.32, 24.81], [-1.89, 4.32, 6.85], [-3.77, 5.28, 7.81], [-1.89, 2.82, 7.92], [-3.77, 2.53, 7.75], [-1.89, 1.28, 9.06], [-1.89, 3.9, 9.37], [-3.78, 2.65, 10.56], [-1.89, 0.0, 10.53], [-3.77, 0.02, 10.53], [-1.89, 4.06, 11.94], [-1.89, 1.38, 11.82], [-3.77, 0.0, 13.21], [-1.89, 2.67, 13.21], [-3.77, 2.67, 13.21], [-1.89, 1.33, 14.54], [-1.89, 4.0, 14.54], [-3.77, 2.67, 15.88], [-1.89, 0.0, 15.88], [-3.77, 0.0, 15.88], [-1.89, 4.0, 17.21], [-1.89, 1.33, 17.21], [-3.77, 0.0, 18.54], [-1.89, 2.67, 18.54], [-3.77, 2.67, 18.54], [-1.86, 1.42, 19.98], [-1.86, 4.1, 19.77], [-3.79, 2.65, 21.19], [-1.91, 5.31, 21.23], [-3.77, 0.01, 21.17], [-1.84, 3.77, 22.27], [-1.93, 1.13, 22.83], [-3.73, 0.02, 24.39], [-1.89, 2.76, 23.75], [-3.79, 2.61, 23.9], [-1.79, 4.2, 24.79], [-9.44, 4.32, 6.85], [-11.32, 5.28, 7.81], [-9.44, 2.82, 7.92], [-11.32, 2.53, 7.75], [-9.44, 1.28, 9.06], [-9.44, 3.9, 9.37], [-0.0, 2.65, 10.56], [-9.44, 0.0, 10.53], [-11.32, 0.02, 10.53], [-9.44, 4.06, 11.94], [-9.44, 1.38, 11.82], [0.0, 0.0, 13.21], [-9.44, 2.67, 13.21], [0.0, 2.67, 13.21], [-9.44, 1.33, 14.54], [-9.44, 4.0, 14.54], [0.0, 2.67, 15.88], [-9.44, 0.0, 15.88], [0.0, 0.0, 15.88], [-9.44, 4.0, 17.21], [-9.44, 1.33, 17.21], [0.0, 0.0, 18.54], [-9.44, 2.67, 18.54], [0.0, 2.67, 18.54], [-9.44, 1.32, 19.89], [-9.45, 3.98, 19.92], [-11.31, 2.65, 21.17], [-9.44, 0.01, 21.24], [-0.0, 0.04, 21.27], [-9.45, 4.05, 22.62], [-9.39, 1.33, 22.62], [-0.06, 5.32, 23.92], [-9.44, 2.71, 23.83], [-11.3, 2.48, 23.88], [-9.55, 3.88, 25.31], [-5.53, 4.95, 43.27], [-4.39, 1.48, 43.55], [-3.08, 5.15, 42.47], [-6.59, 3.46, 42.0], [-4.91, 2.14, 41.68], [-3.2, 3.27, 41.08], [-7.12, 4.88, 40.52], [-5.51, 0.85, 40.13], [-3.64, 4.9, 39.41], [-1.93, 1.11, 38.81], [-5.87, 2.24, 38.22], [-4.01, 3.54, 37.48], [-2.4, 2.21, 37.1], [-6.32, 0.6, 36.53], [-4.58, 4.87, 35.97], [-2.97, 0.87, 35.59], [-6.76, 2.24, 34.85], [-5.01, 3.77, 34.25], [-3.27, 2.24, 33.66], [-7.06, 0.87, 32.92], [-5.46, 4.88, 32.54], [-3.71, 0.6, 31.97], [-1.95, 4.88, 31.42], [-6.04, 3.5, 31.06], [-4.18, 2.26, 30.2], [-2.36, 3.82, 29.73], [-6.51, 4.81, 29.17], [-4.66, 0.71, 28.45], [-2.83, 4.94, 28.01], [-6.82, 3.22, 27.44], [-4.99, 2.49, 27.75], [-3.5, 3.41, 26.84], [-11.19, 2.28, 43.27], [-10.05, 4.15, 43.55], [-8.75, 2.49, 42.47], [-0.93, 0.79, 42.0], [-10.58, 4.81, 41.68], [-8.86, 0.61, 41.08], [-1.45, 2.21, 40.52], [-11.17, 3.52, 40.13], [-9.3, 2.23, 39.41], [-7.6, 3.78, 38.81], [-0.21, 4.9, 38.22], [-9.67, 0.87, 37.48], [-8.06, 4.88, 37.1], [-0.66, 3.27, 36.53], [-10.24, 2.2, 35.97], [-8.63, 3.54, 35.59], [-1.1, 4.91, 34.85], [-10.68, 1.1, 34.25], [-8.93, 4.9, 33.66], [-1.4, 3.54, 32.92], [-11.12, 2.21, 32.54], [-9.37, 3.27, 31.97], [-7.65, 2.19, 31.43], [-0.38, 0.89, 30.99], [-9.91, 4.83, 30.23], [-8.14, 1.03, 29.77], [-0.87, 2.11, 28.92], [-10.05, 3.47, 28.25], [-8.45, 2.14, 28.09], [-1.37, 0.65, 27.16], [-9.56, 4.41, 26.52], [-8.94, 0.95, 26.42]], "relaxed_positions_A": [[-5.66, 4.32, 6.85], [-7.55, 5.28, 7.81], [-5.66, 2.82, 7.92], [-7.55, 2.53, 7.75], [-5.66, 1.28, 9.06], [-5.66, 3.9, 9.37], [-7.55, 2.65, 10.56], [-5.66, 0.0, 10.53], [-7.55, 0.02, 10.53], [-5.66, 4.06, 11.94], [-5.66, 1.38, 11.82], [-7.55, 0.0, 13.21], [-5.66, 2.67, 13.21], [-7.55, 2.67, 13.21], [-5.66, 1.33, 14.54], [-5.66, 4.0, 14.54], [-7.55, 2.67, 15.88], [-5.66, 0.0, 15.88], [-7.55, 0.0, 15.88], [-5.66, 4.0, 17.21], [-5.66, 1.33, 17.21], [-7.55, 0.0, 18.54], [-5.66, 2.67, 18.54], [-7.55, 2.67, 18.54], [-5.69, 1.42, 19.97], [-5.67, 4.11, 19.77], [-7.56, 2.65, 21.19], [-5.64, 5.33, 21.22], [-7.56, 0.01, 21.23], [-5.71, 3.82, 22.28], [-5.68, 1.2, 22.78], [-7.5, 5.32, 23.87], [-5.67, 2.84, 23.77], [-7.56, 2.61, 23.91], [-5.72, 4.34, 24.8], [-1.89, 4.32, 6.85], [-3.77, 5.28, 7.81], [-1.89, 2.82, 7.92], [-3.77, 2.53, 7.75], [-1.89, 1.28, 9.06], [-1.89, 3.9, 9.37], [-3.78, 2.65, 10.56], [-1.89, 0.0, 10.53], [-3.77, 0.02, 10.53], [-1.89, 4.06, 11.94], [-1.89, 1.38, 11.82], [-3.77, 0.0, 13.21], [-1.89, 2.67, 13.21], [-3.77, 2.67, 13.21], [-1.89, 1.33, 14.54], [-1.89, 4.0, 14.54], [-3.77, 2.67, 15.88], [-1.89, 0.0, 15.88], [-3.77, 0.0, 15.88], [-1.89, 4.0, 17.21], [-1.89, 1.33, 17.21], [-3.77, 0.0, 18.54], [-1.89, 2.67, 18.54], [-3.77, 2.67, 18.54], [-1.86, 1.43, 19.99], [-1.87, 4.12, 19.76], [-3.78, 2.64, 21.21], [-1.91, 5.31, 21.24], [-3.78, 0.02, 21.19], [-1.86, 3.76, 22.27], [-1.92, 1.14, 22.83], [-3.75, 0.02, 24.34], [-1.89, 2.77, 23.76], [-3.8, 2.6, 23.91], [-1.81, 4.23, 24.77], [-9.44, 4.32, 6.85], [-11.32, 5.28, 7.81], [-9.44, 2.82, 7.92], [-11.32, 2.53, 7.75], [-9.44, 1.28, 9.06], [-9.44, 3.9, 9.37], [-0.0, 2.65, 10.56], [-9.44, 0.0, 10.53], [-11.32, 0.02, 10.53], [-9.44, 4.06, 11.94], [-9.44, 1.38, 11.82], [0.0, 0.0, 13.21], [-9.44, 2.67, 13.21], [0.0, 2.67, 13.21], [-9.44, 1.33, 14.54], [-9.44, 4.0, 14.54], [0.0, 2.67, 15.88], [-9.44, 0.0, 15.88], [0.0, 0.0, 15.88], [-9.44, 4.0, 17.21], [-9.44, 1.33, 17.21], [0.0, 0.0, 18.54], [-9.44, 2.67, 18.54], [0.0, 2.67, 18.54], [-9.44, 1.31, 19.88], [-9.45, 3.98, 19.93], [-11.31, 2.65, 21.19], [-9.45, 0.01, 21.26], [-0.0, 0.03, 21.27], [-9.45, 4.06, 22.64], [-9.41, 1.36, 22.62], [-0.06, 5.34, 24.01], [-9.44, 2.73, 23.85], [-11.31, 2.51, 23.9], [-9.54, 3.92, 25.33], [-5.44, 4.99, 43.29], [-4.3, 1.53, 43.58], [-3.0, 5.2, 42.5], [-6.51, 3.5, 42.03], [-4.83, 2.19, 41.7], [-3.11, 3.32, 41.1], [-7.03, 4.92, 40.54], [-5.43, 0.9, 40.15], [-3.56, 4.94, 39.43], [-1.85, 1.16, 38.83], [-5.79, 2.28, 38.24], [-3.93, 3.59, 37.5], [-2.32, 2.25, 37.12], [-6.24, 0.65, 36.55], [-4.49, 4.92, 35.99], [-2.88, 0.91, 35.61], [-6.67, 2.29, 34.87], [-4.93, 3.82, 34.27], [-3.18, 2.28, 33.68], [-6.98, 0.92, 32.94], [-5.37, 4.92, 32.56], [-3.63, 0.65, 31.99], [-1.87, 4.92, 31.43], [-5.95, 3.55, 31.09], [-4.11, 2.29, 30.17], [-2.26, 3.85, 29.74], [-6.41, 4.85, 29.18], [-4.55, 0.73, 28.46], [-2.72, 4.97, 28.03], [-6.75, 3.25, 27.47], [-4.9, 2.55, 27.87], [-3.47, 3.47, 26.87], [-11.11, 2.32, 43.29], [-9.97, 4.2, 43.58], [-8.66, 2.53, 42.5], [-0.85, 0.83, 42.03], [-10.49, 4.86, 41.7], [-8.77, 0.65, 41.1], [-1.37, 2.25, 40.54], [-11.09, 3.57, 40.15], [-9.22, 2.27, 39.43], [-7.51, 3.83, 38.83], [-0.13, 4.95, 38.24], [-9.59, 0.92, 37.5], [-7.98, 4.92, 37.12], [-0.57, 3.32, 36.55], [-10.16, 2.25, 35.99], [-8.55, 3.58, 35.61], [-1.01, 4.96, 34.87], [-10.59, 1.15, 34.27], [-8.85, 4.95, 33.68], [-1.32, 3.59, 32.94], [-11.03, 2.25, 32.56], [-9.29, 3.32, 31.99], [-7.57, 2.23, 31.45], [-0.3, 0.94, 31.01], [-9.83, 4.88, 30.26], [-8.06, 1.07, 29.79], [-0.72, 2.15, 28.93], [-9.99, 3.5, 28.29], [-8.38, 2.19, 28.13], [-1.26, 0.68, 27.17], [-9.54, 4.44, 26.55], [-8.9, 0.98, 26.47]], "largest_force_eV_per_A": 0.086}, "notes_on_the_results": {"warnings": ["LaAlO₃'s bare levels, and so the dipole, are those of its partly filled plane, and may be far from a real surface's. So may the line-up, where the crystals hardly bond.", "The joined cell has rearranged, moving an atom of B in CuBSe₂ by 1.2 Å, and another search could end elsewhere."]}, "run_times": ["structure search with the learned potential PET-MAD and D3 (169 atoms): 588 s on 16 vCPUs (AMD EPYC).", "r²SCAN+rVV10 potentials and edges of a bulk crystal in our DFT code, 2 runs (5 to 8 atoms): 4 to 9 s each on 16 vCPUs (AMD EPYC).", "HSE06 band edges of a bulk crystal in our DFT code, 2 runs (5 to 8 atoms): 5 to 15 s each on 16 vCPUs (AMD EPYC).", "r²SCAN+rVV10 relaxation of a slab in our DFT code, 5 runs (64 to 169 atoms): 78 to 2,888 s each on 16 vCPUs (Intel Xeon).", "r²SCAN+rVV10 single point of a slab in our DFT code, 5 runs (64 to 169 atoms): 38 to 266 s each on 16 vCPUs (Intel Xeon)."]}